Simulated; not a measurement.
{"property": "segregation of a dopant, solute or vacancy to a planar fault", "host": "Ru", "host_structure": "hcp", "fault": "top of the slip by 1/3[1 -1 0 0] on (0 0 0 1)", "guest": "Te on a site of Ru", "series": ["Guests on sites of Ru at the top of the slip by 1/3[1 -1 0 0] on (0 0 0 1) in hcp Ru"], "definition": "A segregation energy is that of the cell with the guest at a site, less that with it at the reference, 9.7 Å from the fault's middle. A negative one means that the fault binds the guest. The crystal has slipped by 0.56 of the vector, where its energy is highest, so a negative one lowers the barrier to slip.", "method": "r²SCAN, with plane waves and PAW, in a fixed periodic cell of 120 sites, in which the faults lie 21 Å apart and the guest 9.4 Å from its images. The learned potential PET-MAD, which knows no charge, relaxed 15 starts, with the guest or its neighbours pushed off each site. r²SCAN relaxed every atom, from each ideal site, keeping each start's symmetry, with each atomic plane's centre held sideways. The plane waves faded out smoothly about a cutoff of 450 eV, with Gaussian smearing of 0.2 eV, and energies are taken to zero width. It was relaxed on 4×4×1 k-points, and its energy is on 7×7×2. The DFT code's search for lower electronic states ran on each final structure, on the coarser mesh, and included magnetic ones. PBEsol and RPBE repeated the main sites as single points on r²SCAN's structures, at 360 and 360 eV. The structures were scaled by 0.996 for PBEsol and 1.011 for RPBE, which brings the pure host to that functional's own volume. There is no spin–orbit coupling, and no vibration or temperature. Neighbours are listed out to 3.22 Å, or to 1.22 times the nearest one's distance if that is more.", "known_errors": "These segregation energies haven't been checked against measurements. Wider or longer cells, or denser k-meshes, moved the energies of ten substitutional solutes in nonmagnetic elemental metals by 0.005 eV (5%) on average, and at most by 0.02. Larger cells weren't tried in compounds. A search with three times the starts and no symmetry changed one of 13 cases drawn at random, none of them an interstitial, by over 0.01 eV. That was Ni in TiN, by 0.06, which can leave its site in several directions. A metal's expansion is an estimate, corrected by the finer mesh's stress and a guessed stiffness, and can differ by 0.05 Å from its relaxed structure's.", "doubts": ["Some of these results are doubtful; see the notes after them."], "segregation_energy_on_the_site_nearest_the_fault's_middle_eV": {"r2SCAN": -0.87, "PBEsol": -0.854, "RPBE": -0.813}, "agreement": "The methods agree on the sign. They span 0.057, or 7% of their mean size.", "sites": [{"height_ang": -1.15, "segregation_energy_eV": {"r2SCAN": -0.87, "PBEsol": -0.854, "RPBE": -0.813}, "r2SCAN": {"without_the_guest": {"neighbours_ang": "3 Ru at 2.618, 2 Ru at 2.673, 6 Ru at 2.704, 1 Ru at 3.219", "bader_charge_e": -0.02}, "neighbours_ang": "2 Ru at 2.685, 2 Ru at 2.713, 1 Ru at 2.730, 2 Ru at 2.775, 2 Ru at 2.796, 2 Ru at 2.820, 1 Ru at 3.254", "move_off_the_site_ang": 0.05, "bader_charge_e": 0.1, "segregation_on_the_coarser_mesh_eV": -0.829}}, {"height_ang": -3.25, "segregation_energy_eV": {"r2SCAN": -0.022, "PBEsol": -0.011, "RPBE": -0.019}, "r2SCAN": {"without_the_guest": {"neighbours_ang": "3 Ru at 2.618, 3 Ru at 2.633, 6 Ru at 2.704", "bader_charge_e": 0.02}, "neighbours_ang": "2 Ru at 2.692, 1 Ru at 2.724, 2 Ru at 2.739, 2 Ru at 2.747, 3 Ru at 2.774, 2 Ru at 2.786", "move_off_the_site_ang": 0.11, "bader_charge_e": 0.17, "segregation_on_the_coarser_mesh_eV": -0.018}}, {"height_ang": -5.37, "segregation_energy_eV": {"r2SCAN": 0.058}, "r2SCAN": {"without_the_guest": {"neighbours_ang": "3 Ru at 2.633, 3 Ru at 2.654, 6 Ru at 2.704", "bader_charge_e": 0.0}, "neighbours_ang": "4 Ru at 2.707, 2 Ru at 2.715, 4 Ru at 2.764, 2 Ru at 2.771", "move_off_the_site_ang": 0.02, "bader_charge_e": 0.16, "segregation_on_the_coarser_mesh_eV": 0.079}}, {"height_ang": -7.52, "segregation_energy_eV": {"r2SCAN": -0.061}, "r2SCAN": {"without_the_guest": {"neighbours_ang": "3 Ru at 2.643, 3 Ru at 2.654, 6 Ru at 2.704", "bader_charge_e": -0.01}, "neighbours_ang": "3 Ru at 2.714, 2 Ru at 2.719, 1 Ru at 2.725, 6 Ru at 2.769", "move_off_the_site_ang": 0.0, "bader_charge_e": 0.14, "segregation_on_the_coarser_mesh_eV": -0.043}}, {"height_ang": 9.65, "role": "the reference", "stands_at_eV": 0.0, "r2SCAN": {"without_the_guest": {"neighbours_ang": "3 Ru at 2.636, 3 Ru at 2.643, 6 Ru at 2.704", "bader_charge_e": 0.0}, "neighbours_ang": "3 Ru at 2.709, 3 Ru at 2.713, 6 Ru at 2.764", "move_off_the_site_ang": 0.01, "bader_charge_e": 0.16}}], "change_in_the_fault's_energy_for_each_percent_of_those_sites_mJ_per_m2": {"about": "It's an estimate for dilute guests spread at random, with no segregation. One part sums the energies on the 6 atomic planes of Ru nearest the fault, and is uncertain by about 9.3, from the reference alone. The other is from the fault's own stress, as each per cent changes the lattice by +0.149%, taken as alike along all axes.", "r2SCAN": -40.8, "its_parts": {"from_the_sites": -42.2, "from_the_lattice": 1.4}}, "relaxation_volume_at_the_reference_from_the_cell's_pressure_r2SCAN_ang3": 6.1, "clean_fault_r2SCAN": {"energy_mJ_per_m2": 1026, "expansion_along_the_normal_ang": 0.11, "volume_for_each_site_ang3": 13.57}, "perfect_crystal_r2SCAN": {"space_group": "P6_3/mmc (194)", "unstrained_cell_to_which_the_indices_refer": {"a_ang": 2.704, "b_ang": 2.704, "c_ang": 4.263, "alpha": 90.0, "beta": 90.0, "gamma": 120.0}, "bulk_modulus_at_fixed_shape_and_sites_GPa": 338}, "structures_r2SCAN": {"about": "The atoms are those nearest the guest, in Å from it, with z along the fault's normal.", "cell_ang": [[8.113, -4.684, 0.0], [0.0, 9.368, 0.0], [0.0, 0.874, 21.427]], "at_a_height_of_-1.15_ang": ["Te 0.000 0.000 0.000", "Ru -1.390 0.078 2.296", "Ru 1.390 0.078 2.296", "Ru -1.372 -0.812 -2.195", "Ru 1.372 -0.812 -2.195", "Ru 0.000 1.587 -2.222", "Ru 1.398 2.397 -0.015", "Ru -1.398 2.397 -0.015", "Ru -1.376 -2.434 -0.009", "Ru 1.376 -2.434 -0.009", "Ru 2.819 -0.017 -0.048", "Ru -2.819 -0.017 -0.048", "Ru 0.000 -2.294 2.309", "Ru 0.000 2.427 2.270", "Ru 2.692 1.543 -2.148", "Ru -2.692 1.543 -2.148", "Ru 0.000 -3.134 -2.158", "Ru -2.715 -2.263 2.274", "Ru 2.715 -2.263 2.274", "Ru 0.000 -0.014 -4.280", "Ru 2.722 2.421 2.269", "Ru -2.722 2.421 2.269", "Ru 0.000 0.861 4.366", "Ru 4.048 0.083 2.270", "Ru -4.048 0.083 2.270", "Ru -1.354 3.886 -2.172", "Ru 0.000 4.664 -0.085", "Ru 4.055 -0.801 -2.172", "Ru -4.055 -0.801 -2.172", "Ru -2.704 -3.137 -2.172"], "at_the_reference": ["Te 0.000 0.000 0.000", "Ru 0.000 -1.599 -2.186", "Ru 1.385 0.798 -2.188", "Ru -1.385 0.798 -2.188", "Ru 1.380 0.796 2.196", "Ru -1.380 0.796 2.196", "Ru 0.000 -1.594 2.196", "Ru 1.368 2.400 0.009", "Ru -1.368 2.400 0.009", "Ru 2.764 -0.017 0.009", "Ru -2.764 -0.017 0.009", "Ru -1.395 -2.387 0.012", "Ru 1.395 -2.387 0.012", "Ru -2.708 -1.564 -2.132", "Ru 2.708 -1.564 -2.132", "Ru 0.000 3.128 -2.134", "Ru -2.708 -1.563 2.145", "Ru 2.708 -1.563 2.145", "Ru 0.000 3.128 2.143", "Ru 0.000 -0.004 -4.264", "Ru 0.000 -0.002 4.265", "Ru -2.708 3.123 -2.135", "Ru -1.352 -3.908 -2.137", "Ru 1.352 -3.908 -2.137", "Ru 2.708 3.124 2.147", "Ru -2.708 3.124 2.147", "Ru 1.352 -3.909 2.150", "Ru 0.000 -4.678 0.012", "Ru 4.053 2.338 0.011", "Ru -4.053 2.338 0.011"]}, "notes_on_the_results": {"doubts": ["The two farthest sites differ by 0.061 eV, or 7% of the largest energy near the fault, so the reference is that uncertain."]}, "run_times": ["r²SCAN relaxation of the perfect crystal, in the DFT code (2 atoms): 19 s on 8 vCPUs (AMD EPYC).", "r²SCAN single points of the perfect crystal, in the DFT code (10 atoms): 38 s on 8 vCPUs (AMD EPYC).", "r²SCAN relaxations and single points along a slip, in the DFT code, 2 runs (10 atoms): 110 to 1,107 s each on 16 vCPUs (AMD EPYC).", "a search of a guest's sites and forms on the learned potential PET-MAD (120 atoms): 79 s on 16 vCPUs (AMD EPYC).", "r²SCAN runs of the wide cell without a guest, in the DFT code, 2 runs (120 atoms): 143 to 1,197 s each on 16 vCPUs (AMD EPYC).", "r²SCAN relaxation and single point of a guest at one site, in the DFT code, 5 runs (120 atoms): 2,172 to 3,505 s each on 16 vCPUs (AMD EPYC, Intel Xeon).", "PBEsol search for the perfect crystal's volume, in the DFT code (2 atoms): 7 s on 8 vCPUs (AMD EPYC).", "PBEsol single points on r²SCAN's structures, in the DFT code, 3 runs (120 atoms): 898 to 1,146 s each on 16 vCPUs (AMD EPYC).", "RPBE search for the perfect crystal's volume, in the DFT code (2 atoms): 9 s on 8 vCPUs (AMD EPYC).", "RPBE single points on r²SCAN's structures, in the DFT code, 3 runs (120 atoms): 920 to 1,000 s each on 16 vCPUs (AMD EPYC)."]}